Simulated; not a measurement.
{"series": "Competing phases: perovskite ATiO₃ with 2 Zr for Ti in 8 formula units, with its cations in a quasi-random order, stress-free", "what_changes": "A", "about": "These values are gathered from the members' own records, and the series may have further members that aren't given here. A pair of members is compared in the methods that have both. The methods disagree on it if two put it in opposite orders, each by more than any stated margin, and it's otherwise too close to tell if one is within that margin. Signs are counted likewise. A percentage is null where the mean size is within the margin. Agreement between methods doesn't show that they're right.", "quantities": [{"quantity": "its energy over the compounds into which it could split, in meV per formula unit", "methods_and_checks": ["DFT in VASP at 0 K, in small ordered cells, from structures that the learned potential PET-MAD proposed. Each functional has its own relaxations, but for HSE06, which is on the r²SCAN+rVV10 structures. For such cells it has no check against measurements. A doped cell is one arrangement in one shape of cell, either of which can decide the sign of a change."], "members": [{"member": "Ba", "note": "As the cell repeats, its added Zr atoms form endless rows of sites under 4 Å apart.", "r²SCAN+rVV10": 17.6, "PBEsol": 21.0, "LDA": 34.0, "HSE06": 7.2}, {"member": "Ca", "note": "As the cell repeats, its added Zr atoms form endless rows of sites under 4 Å apart.", "r²SCAN+rVV10": 68.5, "PBEsol": 61.1, "LDA": 68.3, "HSE06": 62.3}, {"member": "Pb", "note": "As the cell repeats, its added Zr atoms form endless rows of sites under 4 Å apart. The functionals end in different forms of the perovskite cell, whose framework's bonds number 42 in r²SCAN+rVV10, 42 in PBEsol and 48 in the LDA.", "r²SCAN+rVV10": 27.8, "PBEsol": 28.4, "LDA": 41.1, "HSE06": 16.0}, {"member": "Sr", "note": "As the cell repeats, its added Zr atoms form endless rows of sites under 4 Å apart.", "r²SCAN+rVV10": 68.3, "PBEsol": 60.3, "LDA": 70.1, "HSE06": 65.0}], "agreement": {"margin": 1.5, "all methods": {"on_each_member's_sign": {"agree": 4, "disagree": 0}, "on_each_pair's_order": {"agree": 5, "disagree": 0, "too_close_to_tell": 1}}, "PBEsol against r²SCAN+rVV10": {"on_each_member's_sign": {"agree": 4, "disagree": 0}, "on_each_pair's_order": {"agree": 5, "disagree": 0, "too_close_to_tell": 1}, "mean_difference": -2.85, "mean_absolute_difference_as_percent_of_the_mean_size": 10.6, "mean_absolute_difference_in_changes_between_members_as_percent_of_their_mean_size": 21.8}, "LDA against r²SCAN+rVV10": {"on_each_member's_sign": {"agree": 4, "disagree": 0}, "on_each_pair's_order": {"agree": 5, "disagree": 0, "too_close_to_tell": 1}, "mean_difference": 7.82, "mean_absolute_difference_as_percent_of_the_mean_size": 17.4, "mean_absolute_difference_in_changes_between_members_as_percent_of_their_mean_size": 31.7}, "HSE06 against r²SCAN+rVV10": {"on_each_member's_sign": {"agree": 4, "disagree": 0}, "on_each_pair's_order": {"agree": 5, "disagree": 0, "too_close_to_tell": 1}, "mean_difference": -7.93, "mean_absolute_difference_as_percent_of_the_mean_size": 17.4, "mean_absolute_difference_in_changes_between_members_as_percent_of_their_mean_size": 15.4}}}]}